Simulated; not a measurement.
{"film": "amorphous InGaZnO₄", "defect": "one added F", "series": "Added F atoms in amorphous InGaZnO₄, from site to site", "method": "Plane-wave PAW DFT in our DFT code, at the one k-point (¼, ¼, ¼) and at the film's own fixed lattice. r²SCAN found the structures, with the middle of a smooth cutoff at 330 eV in the searches and then at 540 eV. HSE06, DD-PBE0 and HISS are single points at those structures, at 510 eV. DD-PBE0 has 1/ε∞ = 0.276 of exact exchange, by the film's calculated ε∞, and HISS is a double range-separated hybrid. An even number of electrons was relaxed without spin, and then tested for a lower magnetic state in r²SCAN, but not in the hybrids. \"HSE06, relaxed\" is no single point, but has each structure converged again in HSE06. At each charge DFT relaxed starting structures about the site. Where a first round of those gave a form of the wanted sort, with an even number of electrons, a learned potential proposed more. The lowest form of that sort was taken, which needn't be the lowest in the cell. Where hops were searched, it then settled, step by step, into any lower minimum that it reaches with its charge kept, either over less than 0.2 eV or, if that minimum is no hop away, by a way no higher than its lowest hop. The film wasn't annealed about it. Only the ion F⁻ was searched, between the film's atoms or in the place of an O that it pushes out. The first starts lay within about 3.5 Å of the chosen O, and were followed wherever they relaxed to. A hop moves the defect by over 1.5 Å, or changes which anions are bonded to each other. It keeps its charge all the way, and in r²SCAN has a barrier back of at least 0.15 eV. Ways on which the charge leaves for a band weren't aimed at, and don't count. A move of under 2.5 Å counts only if the ion both loses a metal and gains one. Changing places with an O was hardly searched. A hop may only cross the void that it's in, and leaving that can take several times as much, so the lowest doesn't show how mobile it is. A hop's barrier is r²SCAN's highest saddle over the start, with no zero-point energy or correction for images. Where it has several, those within 0.1 eV of that one were tested too, and some lower ones, as where its prefactor is large. Its rate adds the waiting time over any of them that lengthens the wait by a quarter or more in some method. An untested one may still be the slowest. A rate is along that one way, and counts no time in any minimum but the start. A hop's end may fall further. A single hop may be undone, so these aren't the activation energies of diffusion. Climbing-image nudged elastic bands (NEBs) ran towards the likeliest neighbouring minima. A saddle was sought at each hump, and any that converged was relaxed down both sides, until saddles, or NEBs with no hump, joined the two ends, or a few rounds had run. The lowest hops found are given, with each sort of end in turn. Rates are from harmonic transition-state theory with quantum modes and no thermal expansion, times Skodje and Truhlar's tunnelling factor for a parabolic barrier. A prefactor is one saddle's rate divided by exp(−barrier/kT), so it includes the zero-point energy, which the barrier leaves out. Every method's rate has r²SCAN's prefactor, in which any other mode within 15 cm⁻¹ of zero counts as 15. The modes are the whole cell's, at the lower cutoff. Structures and charges are r²SCAN's. A way that was still unjoined after a few rounds of NEBs was dropped, unless those put it under every joined hop, in which case more were run. In, Ga and Zn count as bonded to O, F or N within 2.65, 2.35 and 2.5 Å, and to Cl within 0.35 more. Two anions are bonded within 2.1 Å, or 2.3 with Cl. A metal's count of O leaves out an added O₂. Its bond to O is broken or made if it passes that length by 0.15 Å on both sides.", "film's_making": "The film is modelled by 8 cubic, periodic and stoichiometric cells of 168 atoms, with no surface and no hydrogen of their own. A learned potential cooled each from a melt, at 10 K/ps from 1,900 to 700 K, at no pressure. r²SCAN relaxed the cells to zero pressure, though a cube keeps a shear stress of about 1 GPa, and aged them: it put a vacancy (neutral, and +2) or a proton at each O, or a hydride beside each metal atom, relaxed, undid that and relaxed again, and kept any form that was over 0.04 eV lower with no O–O or metal–metal bond. A wider search can still find lower ones. A sputtered or ALD film isn't made so, and its structure may differ.", "known_errors": "At 14 sites of seven such defects in two compositions, r²SCAN's search was repeated with about twice the starts and paths. Two, of F and Cl in an O's place, found lower starts and hadn't ended. Of the others' 14 lowest barriers, eight stayed within 0.05 eV, and six fell, by 3 to 23%, so a lower hop is often missed. Converged again in cells four times as large, in r²SCAN at the lower cutoff, 13 barriers moved by 0.06 eV (root mean square; 4% of their mean), and one of them by about 20%. Another, which moves 26 atoms, didn't converge there. At the same structures, 94 r²SCAN barriers, none of them O₂'s, differed in VASP by 0.05 eV (root mean square; 4% of their mean), and the oxide ion's by 9%. Against the RPA at the same structures, 131 barriers of F, Cl, N₂ and the oxide ion differed by 8% in r²SCAN, 4% in HSE06, 5% in DD-PBE0 and 14% in HISS (root mean squares, over their mean of 1.3 eV). These defects' prefactors weren't tested, and nor was the harmonic approximation.", "lab_check": "We know of no measured barrier or rate that is surely this defect's, so these values are unchecked.", "cell": {"atoms": "In24 Ga24 Zn24 O96", "side_Å": 12.92, "film's_density_g/cm³": 5.84}, "site": "cell 3, site 110, an O that was chosen at random, apart from its cell's others, though its defect then led to a lower form of the cell", "charges": [{"charge": "−1", "start": {"it_is": "a fluoride ion", "its_anions": [{"atom": "F", "its_metals_(and_how_many_O_each_has)": "Zn at 1.98 Å (4 O), Zn at 2.10 Å (4 O), Zn at 2.28 Å (4 O)", "Bader_charge_e": -0.8}]}, "search": "42 relaxations at neighbouring places, 37 NEBs and 47 saddles, some of which may be the same", "hops": [{"hop": "F moves to another place", "its_move_Å": 2.27, "its_metals": {"kept": "Zn", "lost": "Zn2", "gained": "In"}, "saddles_on_the_way": 1, "film's_change": {"furthest_move": "F by 2.27 Å", "move_over_0.5_Å": "1 F", "bonds_made": "1 Ga–O"}, "saddle": {"its_unstable_mode_moves_most": "F", "its_anions": [{"atom": "F", "its_metals_(and_how_many_O_each_has)": "Zn at 1.97 Å (4 O), Zn at 2.33 Å (4 O)", "Bader_charge_e": -0.81}], "atoms_within_3.5_Å_of_the_moving_F_xyz": "F 0.00 0.00 0.00; Zn -0.52 -0.70 -1.77; Zn -0.82 1.65 1.43; O 1.13 1.40 1.75; O -2.35 -0.23 -1.07; O 0.70 -2.25 -1.59; In 0.87 -2.78 0.44; In -2.67 -1.06 0.93; O 0.93 0.38 -2.85; O -2.10 0.40 2.19; Zn 2.12 -0.97 -2.08; O -1.40 -2.73 0.70; Zn 0.81 2.15 -2.20; O 1.50 -1.72 2.23; Ga 1.62 0.03 2.91; O -2.18 2.65 0.29; Ga 2.38 2.34 0.84", "imaginary_wavenumber_cm⁻¹": 108}, "end": {"it_is": "a fluoride ion", "its_anions": [{"atom": "F", "its_metals_(and_how_many_O_each_has)": "Zn at 2.04 Å (4 O), In at 2.18 Å (6 O)", "Bader_charge_e": -0.79}]}, "end_over_the_start_eV": {"r²SCAN": 0.36, "HSE06": 0.4, "DD-PBE0": 0.41, "HISS": 0.44, "HSE06, relaxed": 0.4}, "barrier_eV": {"r²SCAN": 0.59, "HSE06": 0.64, "DD-PBE0": 0.67, "HISS": 0.75, "HSE06, relaxed": 0.65}, "barrier's_range_across_methods": {"eV": 0.15, "percent_of_their_mean": 23}, "zero-point_change_eV": -0.04, "rates": {"100 °C": {"prefactor_THz": 13.0, "log10_of_the_rate_per_second": {"r²SCAN": 5.1, "HSE06": 4.4, "DD-PBE0": 4.1, "HISS": 3.0, "HSE06, relaxed": 4.4}, "range_in_decades": 2.1}, "250 °C": {"prefactor_THz": 11.0, "log10_of_the_rate_per_second": {"r²SCAN": 7.3, "HSE06": 6.8, "DD-PBE0": 6.6, "HISS": 5.9, "HSE06, relaxed": 6.8}, "range_in_decades": 1.5}, "400 °C": {"prefactor_THz": 11.0, "log10_of_the_rate_per_second": {"r²SCAN": 8.6, "HSE06": 8.2, "DD-PBE0": 8.1, "HISS": 7.4, "HSE06, relaxed": 8.2}, "range_in_decades": 1.1}}}, {"hop": "F moves to another place", "its_move_Å": 3.87, "its_metals": {"kept": "none", "lost": "Zn3", "gained": "InGa"}, "saddles_on_the_way": 4, "film's_change": {"furthest_move": "F by 3.87 Å", "move_over_0.5_Å": "1 F, 4 O and 1 In", "bonds_broken": "2 In–O, 1 Ga–O and 2 Zn–O", "bonds_made": "3 In–O and 2 Ga–O"}, "saddle": {"its_unstable_mode_moves_most": "F", "its_anions": [{"atom": "F", "its_metals_(and_how_many_O_each_has)": "Ga at 1.87 Å (4 O), In at 2.25 Å (5 O)", "Bader_charge_e": -0.79}], "atoms_within_3.5_Å_of_the_moving_F_xyz": "F 0.00 0.00 0.00; Ga 1.16 -1.46 -0.09; In -0.06 0.28 2.23; O -1.23 1.83 -1.10; O 1.41 -1.08 1.75; O 1.28 -1.14 -2.00; O -1.91 -0.61 1.90; Zn -1.88 -2.01 0.62; O -0.09 -2.84 0.30; O -0.80 2.33 1.79; O 1.31 2.85 -0.21; Ga -0.56 3.22 0.05; Ga -0.47 1.75 -2.78; O -3.23 -1.05 -0.57", "imaginary_wavenumber_cm⁻¹": 83}, "end": {"it_is": "a fluoride ion", "its_anions": [{"atom": "F", "its_metals_(and_how_many_O_each_has)": "Ga at 1.89 Å (4 O), In at 2.20 Å (5 O)", "Bader_charge_e": -0.78}]}, "end_over_the_start_eV": {"r²SCAN": 0.5, "HSE06": 0.64, "DD-PBE0": 0.68, "HISS": 0.82, "HSE06, relaxed": 0.64}, "barrier_eV": {"r²SCAN": 0.75, "HSE06": 0.83, "DD-PBE0": 0.85, "HISS": 0.94, "HSE06, relaxed": 0.84}, "barrier's_range_across_methods": {"eV": 0.19, "percent_of_their_mean": 23}, "zero-point_change_eV": -0.02, "rates": {"100 °C": {"prefactor_THz": 6.6, "log10_of_the_rate_per_second": {"r²SCAN": 2.7, "HSE06": 1.6, "DD-PBE0": 1.3, "HISS": 0.1, "HSE06, relaxed": 1.5}, "range_in_decades": 2.6}, "250 °C": {"prefactor_THz": 6.3, "log10_of_the_rate_per_second": {"r²SCAN": 5.6, "HSE06": 4.8, "DD-PBE0": 4.6, "HISS": 3.7, "HSE06, relaxed": 4.7}, "range_in_decades": 1.9}, "400 °C": {"prefactor_THz": 6.1, "log10_of_the_rate_per_second": {"r²SCAN": 7.2, "HSE06": 6.5, "DD-PBE0": 6.4, "HISS": 5.7, "HSE06, relaxed": 6.5}, "range_in_decades": 1.5}}}], "barriers_of_the_other_hops_that_were_found,_in_r²SCAN_at_the_lower_cutoff_eV": [0.76, 0.95, 1.69, 2.21, 2.68], "notes": ["While its hops were searched, it settled 0.16 eV under the first search's lowest form, in r²SCAN, and they start from there."]}], "note_on_the_runs": "A run of rough relaxations has up to four, with the time of all and the steps of the longest.", "run_times": ["rough r²SCAN relaxations of a search, in our DFT code, 12 runs (169 atoms): 229 to 2,255 s each on 4 vCPUs (AMD EPYC, Intel Xeon).", "rough r²SCAN bands, with their saddles and descents, in our DFT code, 37 runs (169 atoms): 272 to 9,464 s each on 4 vCPUs (AMD EPYC, Intel Xeon).", "r²SCAN saddle search and single point, in our DFT code, 2 runs (169 atoms): 243 to 453 s each on 8 vCPUs (AMD EPYC, Intel Xeon).", "single points in HSE06, DD-PBE0, HISS, with the search for lower states, in our DFT code, 4 runs (169 atoms): 47 to 65 s each on one H100.", "HSE06 saddle search and single point, in our DFT code, 2 runs (169 atoms): 31 to 34 s each on one H100.", "r²SCAN relaxation and single point, in our DFT code, 2 runs (169 atoms): 222 to 338 s each on 8 vCPUs (AMD EPYC, Intel Xeon).", "HSE06 relaxation and single point, in our DFT code, 2 runs (169 atoms): 25 to 44 s each on one H100.", "the whole cell's rough r²SCAN force constants, by finite differences, in our DFT code, 3 runs (169 atoms): 205 to 222 s each on one H100."]}